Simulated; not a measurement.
{"property": "energy of slip along a plane", "host": "AlSb", "host_structure": "zinc-blende", "slip": "slip by 1/2[1 -1 0] on (1 1 1), in the shuffle set", "condition": "10×10²⁰ free holes per cm³", "series": ["The slip by 1/2[1 -1 0] on (1 1 1), in the shuffle set in zinc-blende AlSb, by free carriers"], "definition": "It's the generalised stacking-fault energy: the excess over the perfect crystal, for each unit of area, as the crystal above a plane slips on that below. Its highest value is the unstable fault energy, and isn't a dislocation's Peierls barrier. On the straight path the atoms and the cell relax only along the normal. Its second half mirrors its first. On the free path they also relax sideways, at right angles to the vector. No atom relaxes along the vector, and the plane keeps its smallest cell, so a lower route may exist. The carriers have a uniform background of opposite charge in place of dopants, in the neutral crystal's lattice. The smearing weakens their binding, and a deep level can draw only on the carriers of this short cell.", "method": "r²SCAN, with plane waves and PAW, in a leaning periodic cell of 12 atoms with no vacuum, and one slip plane in its 21 Å. The learned potential PET-MAD mapped 165 shifts, up to 1.5 Å to either side of the straight path, in the unstrained neutral crystal. Its lowest route gave the free path's starts. The plane waves faded out smoothly about a cutoff of 300 eV, with Gaussian smearing of 0.1 eV, and energies are taken to zero width. It was relaxed on 9×9×1 (generalised) k-points, and its energy is on 19×19×2 (generalised). The DFT code's search for lower electronic states ran on each final structure, and included magnetic ones. HSE06, PBEsol and LDA repeated the highest points as single points on r²SCAN's structures, at 300, 300 and 300 eV. The structures were scaled by 0.997 for PBEsol and 0.989 for LDA, which brings the pure host to that functional's own volume. HSE06 took the coarser mesh, and its energies add r²SCAN's change from that to the finer one. There is no spin–orbit coupling, and no vibration or temperature. Neighbours are listed out to 3.26 Å, or to 1.22 times the nearest one's distance if that is more.", "known_errors": "The energy of slip hasn't been checked against measurements. Cells half as long again moved six curves' tops by 0.3% on average. A search on a wider grid, with about four times the points, found no lower unbroken path for any of 20 curves drawn at random. The effect of strain or of carriers hasn't been checked against measurements.", "geometry_r2SCAN": {"vector_in_the_printed_cells_ang": [2.184, -3.783, 0.0], "its_length_ang": 4.368, "gap_between_the_atomic_planes_ang": 2.675}, "straight_path": {"highest_energy_mJ_per_m2": {"r2SCAN": 939, "HSE06": 934, "PBEsol": 750, "LDA": 780}, "agreement": "The methods agree on the sign. They span 189, or 22% of their mean size.", "its_share_of_the_vector": 0.5, "steepest_slope_r2SCAN_GPa": 7.47, "curve_r2SCAN": {"share_of_the_vector": [0.062, 0.125, 0.188, 0.25, 0.312, 0.375, 0.438, 0.5], "energy_mJ_per_m2": [20.8, 78.9, 179, 322, 503, 705, 873, 939], "restoring_stress_GPa": [1.41, 2.87, 4.42, 6.0, 7.23, 7.2, 4.63, 0.0], "expansion_along_the_normal_ang": [0.03, 0.0, -0.04, -0.06, -0.11, -0.13, -0.14, -0.14], "shortest_distance_across_the_plane_ang": ["Al–Sb 2.67", "Al–Sb 2.69", "Al–Sb 2.71", "Al–Sb 2.75", "Al–Sb 2.82", "Al–Sb 2.92", "Al–Sb 3.06", "Al–Sb 3.23"]}, "at_the_highest_point_r2SCAN": {"on_the_coarser_mesh_mJ_per_m2": 961, "nearest_inequivalent_atoms": [{"element": "Al", "height_ang": -4.88, "neighbours_ang": "3 Sb at 2.666, 1 Sb at 2.705", "bader_charge_e": 1.81}, {"element": "Sb", "height_ang": -2.18, "neighbours_ang": "4 Al at 2.708", "bader_charge_e": -1.64}, {"element": "Al", "height_ang": -1.19, "neighbours_ang": "3 Sb at 2.709, 2 Sb at 3.231", "bader_charge_e": 1.59}, {"element": "Sb", "height_ang": 1.19, "neighbours_ang": "3 Al at 2.703, 2 Al at 3.231", "bader_charge_e": -1.56}, {"element": "Al", "height_ang": 2.16, "neighbours_ang": "1 Sb at 2.669, 3 Sb at 2.703", "bader_charge_e": 1.76}, {"element": "Sb", "height_ang": 4.83, "neighbours_ang": "4 Al at 2.671", "bader_charge_e": -1.76}], "cell_ang": [[4.368, 0.0, 0.0], [2.184, 3.783, 0.0], [-1.092, 1.892, 21.26]], "atoms_ang": ["Sb 2.184 3.783 1.402", "Al 2.184 1.261 2.286", "Sb 2.184 1.261 4.968", "Al 4.368 2.522 5.834", "Sb 4.368 2.522 8.538", "Al 2.184 3.783 9.526", "Sb 3.276 1.892 11.907", "Al 1.092 3.153 12.878", "Sb 1.092 3.153 15.547", "Al 3.276 4.414 16.429", "Sb 3.276 4.414 19.098", "Al 3.276 1.892 19.992"]}}, "free_path": {"highest_energy_mJ_per_m2": {"r2SCAN": 872, "HSE06": 870, "PBEsol": 679, "LDA": 706}, "agreement": "The methods agree on the sign. They span 193, or 25% of their mean size.", "its_share_of_the_vector": 0.5, "curve_r2SCAN": {"share_of_the_vector": [0.062, 0.125, 0.188, 0.25, 0.312, 0.375, 0.438, 0.5, 0.562, 0.625, 0.688, 0.75, 0.812, 0.875, 0.938], "energy_mJ_per_m2": [20.7, 78.8, 177, 317, 490, 673, 818, 872, 818, 673, 489, 317, 177, 78.8, 20.7], "restoring_stress_GPa": [1.4, 2.86, 4.35, 5.78, 6.73, 6.34, 3.84, 0.0, -3.84, -6.34, -6.72, -5.76, -4.35, -2.86, -1.4], "expansion_along_the_normal_ang": [0.03, 0.01, -0.03, -0.07, -0.12, -0.16, -0.17, -0.18, -0.17, -0.16, -0.12, -0.07, -0.03, 0.01, 0.03], "move_to_the_side_ang": [0.0, -0.01, -0.05, -0.09, -0.17, -0.3, -0.42, -0.5, -0.42, -0.3, -0.19, -0.08, -0.05, -0.01, 0.0], "shortest_distance_across_the_plane_ang": ["Al–Sb 2.67", "Al–Sb 2.69", "Al–Sb 2.71", "Al–Sb 2.75", "Al–Sb 2.81", "Al–Sb 2.90", "Al–Sb 3.02", "Al–Sb 3.20", "Al–Sb 3.02", "Al–Sb 2.90", "Al–Sb 2.81", "Al–Sb 2.75", "Al–Sb 2.71", "Al–Sb 2.69", "Al–Sb 2.67"]}, "at_the_highest_point_r2SCAN": {"on_the_coarser_mesh_mJ_per_m2": 891, "nearest_inequivalent_atoms": [{"element": "Al", "height_ang": -4.83, "neighbours_ang": "3 Sb at 2.670, 1 Sb at 2.698", "bader_charge_e": 1.81}, {"element": "Sb", "height_ang": -2.14, "neighbours_ang": "1 Al at 2.653, 1 Al at 2.698, 2 Al at 2.736", "bader_charge_e": -1.64}, {"element": "Al", "height_ang": -1.16, "neighbours_ang": "1 Sb at 2.653, 2 Sb at 2.736, 2 Sb at 3.195", "bader_charge_e": 1.6}, {"element": "Sb", "height_ang": 1.16, "neighbours_ang": "1 Al at 2.676, 2 Al at 2.733, 2 Al at 3.195", "bader_charge_e": -1.57}, {"element": "Al", "height_ang": 2.16, "neighbours_ang": "1 Sb at 2.665, 1 Sb at 2.676, 2 Sb at 2.733", "bader_charge_e": 1.75}, {"element": "Sb", "height_ang": 4.82, "neighbours_ang": "1 Al at 2.665, 3 Al at 2.673", "bader_charge_e": -1.76}], "cell_ang": [[4.368, 0.0, 0.0], [2.184, 3.783, 0.0], [-1.528, 1.64, 21.218]], "atoms_ang": ["Sb 2.299 3.849 1.422", "Al 2.298 1.327 2.311", "Sb 2.326 1.343 4.990", "Al 4.512 2.605 5.866", "Sb 4.325 2.497 8.556", "Al 2.090 3.729 9.542", "Sb 2.920 1.686 11.855", "Al 0.701 2.927 12.856", "Sb 0.783 2.974 15.519", "Al 2.965 4.234 16.406", "Sb 2.964 4.233 19.075", "Al 2.962 1.710 19.970"]}}, "perfect_crystal_r2SCAN": {"space_group": "F-43m (216)", "unstrained_cell_to_which_the_indices_refer": {"a_ang": 6.178, "b_ang": 6.178, "c_ang": 6.178, "alpha": 90.0, "beta": 90.0, "gamma": 90.0}, "bulk_modulus_at_fixed_shape_and_sites_GPa": 56, "unstrained_gap_eV": 1.5, "atoms": [{"element": "Sb", "neighbours_ang": "4 Al at 2.675", "bader_charge_e": -1.77}, {"element": "Al", "neighbours_ang": "4 Sb at 2.675", "bader_charge_e": 1.83}]}, "run_times": ["r²SCAN relaxation of the perfect crystal, in the DFT code (2 atoms): 8 s on 8 vCPUs (AMD EPYC).", "a search of paths of slip on the learned potential PET-MAD (8 atoms): 22 s on 16 vCPUs (AMD EPYC).", "r²SCAN single points of the perfect crystal, in the DFT code (12 atoms): 47 s on 8 vCPUs (Intel Xeon).", "r²SCAN relaxations and single points along a slip, in the DFT code, 3 runs (12 atoms): 49 to 1,599 s each on 16 vCPUs (AMD EPYC, AMD EPYC 9755, Intel Xeon).", "HSE06 single points on r²SCAN's structures, in the DFT code (12 atoms): 153 s on 16 vCPUs (AMD EPYC).", "PBEsol search for the perfect crystal's volume, in the DFT code (2 atoms): 4 s on 8 vCPUs (AMD EPYC).", "PBEsol single points on r²SCAN's structures, in the DFT code (12 atoms): 113 s on 16 vCPUs (Intel Xeon).", "LDA search for the perfect crystal's volume, in the DFT code (2 atoms): 4 s on 8 vCPUs (AMD EPYC).", "LDA single points on r²SCAN's structures, in the DFT code (12 atoms): 48 s on 16 vCPUs (AMD EPYC)."]}